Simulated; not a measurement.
{"material": "F-43m InP(110) on P2₁2₁2₁ BaSiO₃(001)", "family": "junctions of semiconductors and insulators", "design": {"substrate": "BaSiO3", "film": "InP", "fit": 1}, "method": "One abrupt interface between two stoichiometric slabs in vacuum, at 0 K, with the film strained to the substrate. Indices are on the axes of each space group's standard setting. Each crystal was relaxed beforehand in r²SCAN+rVV10 in VASP. The learned potential PET-MAD ranked its faces and endings, and with D3 chose the arrangement, and but for magnetic metals and some other magnets set the film's thinning and inner displacements and each slab's far face, which DFT holds as they are. r²SCAN+rVV10 in our DFT code (PAW, 480 eV, dipole correction) relaxed up to 6 Å on each side of the interface, and the same atoms of each slab alone, for up to three pairs of endings. The values are those of the pair with the highest work of separation less the cost of its two cuts, which is the potential's less what the bare slabs gain in DFT. Band edges are those of the unstrained bulk crystals in HSE06, plus any spin–orbit shift from r²SCAN in VASP, lined up by the atoms' potentials in each slab's middle, and followed to the interface along any field there.", "check_against_measurements": {"summary": "The valence offsets were compared with published measurements on 103 pairs, whatever face was measured, and the conduction offsets on 40, many of them derived from measured gaps. They were 0.91 and 0.93 eV off (root mean square). Half of the valence offsets were within 0.38 eV, but 19 missed by over 1 eV, and the worst by 3.9 eV. Sorted afterwards, those with a face that is said to be made neutral by a partly filled plane, or with a warning of a field, did no better than predicting no change, and those with a gap of over 6 eV were about 1.2 eV off. The work and the dipole are unchecked. About a fifth of the library was added after this comparison: most of its magnets, ordered alloys and semimetals, every crystal of over 24 atoms, and those with Pr, Nd or a noble gas.", "properties": {"valence offset": {"bar": "missed, with a mean error in a change of 0.92 eV, against a bar of 0.35 and 1.76 for predicting no change", "least_change_taken_as_resolved": "0.95 eV"}, "conduction offset": {"bar": "missed, with a mean error in a change of 0.70 eV, against a bar of 0.35 and 1.42 for predicting no change", "least_change_taken_as_resolved": "0.95 eV"}}}, "known_limit": "Our DFT code often warns that a k-mesh, which is shifted off Γ, lacks the crystal's symmetry. For 107 bulk crystals with that warning, the HSE06 gaps were within 0.1 eV of VASP's. Its effect on the slabs is untested.", "warnings": ["Nothing tests how far the two crystals would react in time, or whether this interface could be grown. Other faces, endings or oxygen contents can give very different values."], "substrate": {"formula": "BaSiO3", "space_group": "P2_12_12_1", "lattice_lengths_A": [4.569, 5.577, 12.419], "face": "(001)", "cells_in_the_ending": 1, "outer_planes_before_relaxing": "O, Ba at 0.3 Å, SiO at 1.0 Å, O at 1.5 Å", "on_the_relaxed_bare_face": "each element's outermost atom lies at a depth of 0.0 Å for O, 0.3 Å for Ba and 1.1 Å for Si", "hse06_gap_eV": 6.46, "r2scan_rvv10_gap_without_spin_orbit_coupling_eV": 5.34, "spin_orbit_coupling_included": true, "bare_ionisation_energy_eV": 6.37, "bare_electron_affinity_eV": -0.09}, "film": {"formula": "InP", "space_group": "F-43m", "lattice_lengths_A": [5.886, 5.886, 5.886], "face": "(110)", "cells_in_the_ending": 1, "outer_planes_before_relaxing": "InP, InP at 2.1 Å", "on_the_relaxed_bare_face": "each element's outermost atom lies at a depth of 0.0 Å for P and 0.6 Å for In", "note": "The lattice lengths are the unstrained crystal's, and the bare levels the strained film's.", "hse06_gap_eV": 1.38, "r2scan_rvv10_gap_without_spin_orbit_coupling_eV": 1.06, "spin_orbit_coupling_included": true, "bare_ionisation_energy_eV": 5.65, "bare_electron_affinity_eV": 4.27}, "fit": "4 cells of InP(110) on 4 of BaSiO₃(001), with [1-1-2] along [110], in 101.9 Å² and 208 atoms; the film is strained by +4.6% and −0.5% in the plane and −0.8% along its normal", "values": {"valence_offset_eV": 2.22, "conduction_offset_eV": -2.85, "work_of_separation_J_per_m2": 0.47, "shortest_distance_across_A": 2.19, "interface_dipole_eV": 1.51, "alignment": "straddling (type I), with the lower conduction edge in InP and the higher valence edge in InP"}, "standard_errors": {}, "definitions": {"valence_offset_eV": "The film's valence edge less the substrate's.", "conduction_offset_eV": "The film's conduction edge less the substrate's.", "work_of_separation_J_per_m2": "The energy to part the interface into two relaxed slabs, with the film still strained.", "shortest_distance_across_A": "The shortest distance between an atom of the substrate and one of the film.", "interface_dipole_eV": "How far joining raises the film's levels against the substrate's, from where a common vacuum level puts them."}, "search": ["the learned potential PET-MAD, with D3's dispersion, relaxed 32 placings, and has a work of separation of 0.49 J/m² for this one", "BaSiO₃ ends, before relaxing and in one cell of its face, in O, Ba at 0.3 Å, SiO at 1.0 Å, O at 1.5 Å", "InP ends, before relaxing and in one cell of its face, in InP, InP at 2.1 Å"], "other_endings": [], "bonding": "shortest distance across 2.19 Å (In–O, the film's atom first); contacts within 1.17 times their covalent radii and 0.7 Å of both atoms' shortest: In–O 2.0 per nm² at 2.19–2.21 Å, P–Ba 2.9 per nm² at 3.21–3.39 Å, In–Ba 2.0 per nm² at 3.69–4.03 Å", "structure": {"cell_A": [[4.569, 5.577, 0.0], [-9.139, 11.153, 0.0], [0.0, 0.0, 53.76]], "symbols": "O Ba O Si O O Si O Ba O O Ba O Si O O Si O Ba O O Ba O Si O O Si O Ba O O Ba O Si O O Si O Ba O O Ba O Si O O Si O Ba O O Ba O Si O O Si O Ba O O Ba O Si O O Si O Ba O O Ba O Si O O Si O Ba O O Ba O Si O O Si O Ba O O Ba O Si O O Si O Ba O O Ba O Si O O Si O Ba O O Ba O Si O O Si O Ba O In P In P In P In P In P In P In P In P In P In P In P In P In P In P In P In P In P In P In P In P In P In P In P In P In P In P In P In P In P In P In P In P In P In P In P In P In P In P In P In P In P In P In P In P", "substrate_atoms": 120, "positions_from_the_learned_potential_A": [[-1.1, 7.85, 6.99], [-3.31, 9.37, 7.28], [-1.1, 10.73, 7.78], [-0.8, 6.7, 8.05], [-3.73, 6.75, 8.43], [-1.44, 7.09, 9.56], [-3.07, 7.23, 9.87], [-3.36, 8.8, 10.06], [-1.02, 10.11, 10.73], [-3.41, 6.24, 11.08], [-1.16, 9.01, 13.11], [-3.52, 7.33, 13.44], [-1.17, 6.02, 14.02], [-1.47, 10.05, 14.29], [-3.09, 9.93, 14.66], [-0.81, 9.58, 15.74], [-3.76, 9.47, 16.11], [-3.46, 7.92, 16.38], [-1.23, 6.61, 16.96], [-3.44, 10.51, 17.29], [-1.34, 7.65, 19.26], [-3.36, 9.39, 19.7], [-1.09, 10.61, 20.45], [-0.8, 6.77, 20.48], [-3.76, 6.65, 21.16], [-1.41, 7.36, 21.92], [-2.99, 7.4, 22.42], [-3.41, 8.93, 22.5], [-0.95, 9.98, 23.17], [-3.01, 6.51, 23.77], [-5.67, 7.85, 6.99], [-3.31, 14.95, 7.28], [-5.67, 10.73, 7.78], [-5.37, 6.7, 8.05], [-3.73, 12.33, 8.43], [-1.44, 12.67, 9.56], [-3.07, 12.81, 9.87], [-3.36, 14.38, 10.06], [-5.59, 10.11, 10.73], [-3.41, 11.82, 11.08], [-5.73, 9.01, 13.11], [-3.52, 12.91, 13.44], [-1.17, 11.6, 14.02], [-6.04, 10.05, 14.29], [-7.66, 9.93, 14.66], [-5.38, 9.58, 15.74], [-3.76, 15.05, 16.11], [-3.46, 13.49, 16.38], [-1.23, 12.19, 16.96], [-8.01, 10.51, 17.29], [-5.66, 7.6, 19.5], [-3.36, 14.9, 19.65], [-5.75, 10.62, 20.31], [-5.38, 6.59, 20.71], [-3.78, 12.05, 21.18], [-1.5, 12.62, 22.16], [-3.12, 12.67, 22.58], [-3.51, 14.21, 22.7], [-5.88, 10.01, 23.13], [-3.28, 11.67, 23.85], [-5.67, 13.42, 6.99], [1.26, 3.79, 7.28], [3.47, 5.15, 7.78], [-5.37, 12.28, 8.05], [0.84, 1.17, 8.43], [-6.01, 12.67, 9.56], [-7.64, 12.81, 9.87], [1.21, 3.23, 10.06], [3.54, 4.53, 10.73], [-7.98, 11.82, 11.08], [-5.73, 14.58, 13.11], [1.05, 1.76, 13.44], [-5.74, 11.6, 14.02], [3.1, 4.47, 14.29], [1.48, 4.36, 14.66], [-5.38, 15.16, 15.74], [0.81, 3.89, 16.11], [1.11, 2.34, 16.38], [-5.8, 12.19, 16.96], [1.13, 4.94, 17.29], [-5.49, 13.19, 19.43], [1.24, 3.82, 19.65], [3.47, 5.17, 20.06], [-5.35, 12.14, 20.62], [0.86, 1.22, 20.73], [-6.09, 12.65, 22.02], [-7.75, 12.72, 22.29], [1.09, 3.12, 22.54], [3.37, 4.49, 23.05], [-8.15, 11.55, 23.28], [-1.1, 2.27, 6.99], [1.26, 9.37, 7.28], [-1.1, 5.15, 7.78], [-0.8, 1.13, 8.05], [0.84, 6.75, 8.43], [3.13, 7.09, 9.56], [1.5, 7.23, 9.87], [1.21, 8.8, 10.06], [-1.02, 4.53, 10.73], [1.16, 6.24, 11.08], [-1.16, 3.43, 13.11], [1.05, 7.33, 13.44], [3.4, 6.02, 14.02], [-1.47, 4.47, 14.29], [-3.09, 4.36, 14.66], [-0.81, 4.01, 15.74], [0.81, 9.47, 16.11], [1.11, 7.92, 16.38], [3.34, 6.61, 16.96], [-3.44, 4.94, 17.29], [-1.07, 2.23, 19.25], [1.33, 9.52, 19.66], [-1.03, 5.18, 20.43], [-0.76, 1.13, 20.38], [0.83, 7.04, 20.62], [3.12, 7.13, 21.83], [1.5, 7.3, 22.14], [1.28, 8.86, 22.46], [-0.94, 4.55, 23.17], [1.06, 6.12, 23.09], [-4.16, 11.08, 46.14], [-4.73, 8.68, 46.77], [-6.05, 8.38, 44.59], [-2.28, 11.51, 44.51], [-3.77, 11.17, 42.43], [-4.59, 8.72, 42.48], [-6.04, 8.39, 40.39], [-2.28, 11.51, 40.39], [-3.76, 11.18, 38.33], [-4.56, 8.73, 38.33], [-6.04, 8.39, 36.27], [-2.28, 11.51, 36.27], [-3.76, 11.18, 34.2], [-4.56, 8.73, 34.2], [-6.04, 8.39, 32.14], [-2.28, 11.51, 32.14], [-3.71, 11.21, 30.02], [-4.52, 8.75, 30.12], [-5.89, 8.42, 27.99], [-2.22, 11.57, 27.92], [-3.85, 11.38, 25.94], [-4.63, 8.86, 25.87], [-5.3, 15.27, 46.14], [-5.87, 12.86, 46.77], [-7.19, 12.56, 44.59], [-7.99, 10.11, 44.51], [-4.91, 15.36, 42.43], [-5.73, 12.9, 42.48], [-7.18, 12.57, 40.39], [-7.99, 10.12, 40.39], [-4.9, 15.36, 38.33], [-5.71, 12.91, 38.33], [-7.18, 12.57, 36.27], [-7.99, 10.12, 36.27], [-4.9, 15.36, 34.2], [-5.71, 12.91, 34.2], [-7.18, 12.57, 32.14], [-7.99, 10.12, 32.14], [-4.92, 15.37, 30.14], [-5.7, 12.92, 30.07], [-7.12, 12.59, 27.94], [-7.84, 10.15, 28.18], [-5.16, 15.26, 26.66], [-5.82, 13.02, 25.78], [-1.87, 2.72, 46.14], [2.13, 5.89, 46.77], [0.8, 5.59, 44.59], [0.01, 3.14, 44.51], [-1.49, 2.81, 42.43], [2.26, 5.93, 42.48], [0.81, 5.6, 40.39], [0.0, 3.15, 40.39], [-1.47, 2.81, 38.33], [2.29, 5.94, 38.33], [0.81, 5.6, 36.27], [0.0, 3.15, 36.27], [-1.47, 2.81, 34.2], [2.29, 5.94, 34.2], [0.81, 5.6, 32.14], [0.0, 3.15, 32.14], [-1.52, 2.79, 30.14], [2.23, 5.92, 30.06], [0.68, 5.57, 28.01], [0.0, 3.09, 28.07], [-1.89, 2.55, 26.52], [2.2, 5.74, 25.95], [-3.02, 6.9, 46.14], [-3.58, 4.5, 46.77], [-0.34, 9.77, 44.59], [-1.13, 7.32, 44.51], [-2.63, 6.99, 42.43], [-3.45, 4.54, 42.48], [-0.33, 9.78, 40.39], [-1.14, 7.33, 40.39], [-2.61, 6.99, 38.33], [-3.42, 4.54, 38.33], [-0.33, 9.78, 36.27], [-1.14, 7.33, 36.27], [-2.61, 6.99, 34.2], [-3.42, 4.54, 34.2], [-0.33, 9.78, 32.14], [-1.14, 7.33, 32.14], [-2.61, 6.97, 30.04], [-3.47, 4.51, 30.07], [-0.41, 9.69, 28.01], [-1.27, 7.26, 27.86], [-3.07, 6.85, 25.91], [0.99, 9.89, 25.91]], "relaxed_positions_A": [[-1.1, 7.85, 6.99], [-3.31, 9.37, 7.28], [-1.1, 10.73, 7.78], [-0.8, 6.7, 8.05], [-3.73, 6.75, 8.43], [-1.44, 7.09, 9.56], [-3.07, 7.23, 9.87], [-3.36, 8.8, 10.06], [-1.02, 10.11, 10.73], [-3.41, 6.24, 11.08], [-1.16, 9.01, 13.11], [-3.52, 7.33, 13.44], [-1.17, 6.02, 14.02], [-1.47, 10.05, 14.29], [-3.09, 9.93, 14.66], [-0.81, 9.58, 15.74], [-3.76, 9.47, 16.11], [-3.46, 7.92, 16.38], [-1.23, 6.61, 16.96], [-3.44, 10.51, 17.29], [-1.32, 7.66, 19.25], [-3.35, 9.39, 19.7], [-1.08, 10.61, 20.44], [-0.8, 6.77, 20.47], [-3.76, 6.64, 21.15], [-1.4, 7.35, 21.91], [-2.99, 7.39, 22.42], [-3.4, 8.93, 22.49], [-0.96, 9.98, 23.18], [-3.01, 6.51, 23.76], [-5.67, 7.85, 6.99], [-3.31, 14.95, 7.28], [-5.67, 10.73, 7.78], [-5.37, 6.7, 8.05], [-3.73, 12.33, 8.43], [-1.44, 12.67, 9.56], [-3.07, 12.81, 9.87], [-3.36, 14.38, 10.06], [-5.59, 10.11, 10.73], [-3.41, 11.82, 11.08], [-5.73, 9.01, 13.11], [-3.52, 12.91, 13.44], [-1.17, 11.6, 14.02], [-6.04, 10.05, 14.29], [-7.66, 9.93, 14.66], [-5.38, 9.58, 15.74], [-3.76, 15.05, 16.11], [-3.46, 13.49, 16.38], [-1.23, 12.19, 16.96], [-8.01, 10.51, 17.29], [-5.66, 7.6, 19.5], [-3.35, 14.91, 19.66], [-5.74, 10.63, 20.28], [-5.37, 6.59, 20.7], [-3.77, 12.06, 21.17], [-1.49, 12.6, 22.16], [-3.12, 12.67, 22.57], [-3.5, 14.22, 22.68], [-5.85, 10.02, 23.11], [-3.29, 11.67, 23.84], [-5.67, 13.42, 6.99], [1.26, 3.79, 7.28], [3.47, 5.15, 7.78], [-5.37, 12.28, 8.05], [0.84, 1.17, 8.43], [-6.01, 12.67, 9.56], [-7.64, 12.81, 9.87], [1.21, 3.23, 10.06], [3.54, 4.53, 10.73], [-7.98, 11.82, 11.08], [-5.73, 14.58, 13.11], [1.05, 1.76, 13.44], [-5.74, 11.6, 14.02], [3.1, 4.47, 14.29], [1.48, 4.36, 14.66], [-5.38, 15.16, 15.74], [0.81, 3.89, 16.11], [1.11, 2.34, 16.38], [-5.8, 12.19, 16.96], [1.13, 4.94, 17.29], [-5.49, 13.21, 19.42], [1.24, 3.81, 19.64], [3.47, 5.17, 20.06], [-5.35, 12.15, 20.61], [0.85, 1.22, 20.72], [-6.09, 12.64, 22.01], [-7.74, 12.72, 22.28], [1.1, 3.13, 22.53], [3.38, 4.48, 23.04], [-8.14, 11.55, 23.27], [-1.1, 2.27, 6.99], [1.26, 9.37, 7.28], [-1.1, 5.15, 7.78], [-0.8, 1.13, 8.05], [0.84, 6.75, 8.43], [3.13, 7.09, 9.56], [1.5, 7.23, 9.87], [1.21, 8.8, 10.06], [-1.02, 4.53, 10.73], [1.16, 6.24, 11.08], [-1.16, 3.43, 13.11], [1.05, 7.33, 13.44], [3.4, 6.02, 14.02], [-1.47, 4.47, 14.29], [-3.09, 4.36, 14.66], [-0.81, 4.01, 15.74], [0.81, 9.47, 16.11], [1.11, 7.92, 16.38], [3.34, 6.61, 16.96], [-3.44, 4.94, 17.29], [-1.07, 2.23, 19.24], [1.33, 9.52, 19.66], [-1.03, 5.18, 20.41], [-0.77, 1.14, 20.38], [0.83, 7.03, 20.62], [3.12, 7.14, 21.82], [1.5, 7.3, 22.14], [1.27, 8.86, 22.45], [-0.96, 4.55, 23.15], [1.07, 6.12, 23.09], [-4.15, 11.08, 46.16], [-4.72, 8.68, 46.78], [-6.04, 8.37, 44.6], [-2.27, 11.5, 44.52], [-3.76, 11.17, 42.44], [-4.58, 8.72, 42.49], [-6.03, 8.38, 40.4], [-2.27, 11.51, 40.4], [-3.74, 11.17, 38.34], [-4.55, 8.72, 38.34], [-6.03, 8.38, 36.28], [-2.27, 11.51, 36.28], [-3.74, 11.17, 34.21], [-4.55, 8.72, 34.21], [-6.03, 8.38, 32.15], [-2.27, 11.51, 32.15], [-3.7, 11.21, 30.03], [-4.5, 8.74, 30.12], [-5.88, 8.42, 28.0], [-2.22, 11.56, 27.92], [-3.87, 11.36, 25.95], [-4.66, 8.84, 25.85], [-5.29, 15.26, 46.16], [-5.86, 12.86, 46.78], [-7.18, 12.55, 44.6], [-7.98, 10.11, 44.52], [-4.9, 15.35, 42.44], [-5.72, 12.9, 42.49], [-7.17, 12.57, 40.4], [-7.98, 10.12, 40.4], [-4.89, 15.35, 38.34], [-5.7, 12.9, 38.34], [-7.17, 12.57, 36.28], [-7.98, 10.12, 36.28], [-4.89, 15.35, 34.21], [-5.7, 12.9, 34.21], [-7.17, 12.57, 32.15], [-7.98, 10.12, 32.15], [-4.91, 15.37, 30.14], [-5.69, 12.91, 30.07], [-7.11, 12.6, 27.94], [-7.83, 10.14, 28.17], [-5.16, 15.26, 26.66], [-5.84, 13.01, 25.76], [-1.86, 2.72, 46.16], [2.14, 5.89, 46.78], [0.81, 5.58, 44.6], [0.02, 3.14, 44.52], [-1.48, 2.81, 42.44], [2.28, 5.93, 42.49], [0.82, 5.6, 40.4], [0.02, 3.14, 40.4], [-1.46, 2.81, 38.34], [2.3, 5.93, 38.34], [0.82, 5.6, 36.28], [0.02, 3.14, 36.28], [-1.46, 2.81, 34.21], [2.3, 5.93, 34.21], [0.82, 5.6, 32.15], [0.02, 3.14, 32.15], [-1.51, 2.79, 30.14], [2.25, 5.92, 30.07], [0.7, 5.58, 28.02], [0.02, 3.1, 28.08], [-1.88, 2.56, 26.54], [2.2, 5.76, 25.95], [-3.0, 6.9, 46.16], [-3.57, 4.5, 46.78], [-0.33, 9.77, 44.6], [-1.12, 7.32, 44.52], [-2.62, 6.99, 42.44], [-3.44, 4.53, 42.49], [-0.32, 9.78, 40.4], [-1.13, 7.33, 40.4], [-2.6, 6.99, 38.34], [-3.41, 4.54, 38.34], [-0.32, 9.78, 36.28], [-1.13, 7.33, 36.28], [-2.6, 6.99, 34.21], [-3.41, 4.54, 34.21], [-0.32, 9.78, 32.15], [-1.13, 7.33, 32.15], [-2.6, 6.96, 30.05], [-3.46, 4.51, 30.07], [-0.4, 9.69, 28.01], [-1.27, 7.26, 27.86], [-3.08, 6.83, 25.92], [0.99, 9.88, 25.9]], "largest_force_eV_per_A": 0.046}, "run_times": ["structure search with the learned potential PET-MAD and D3 (208 atoms): 395 s on 16 vCPUs (Intel Xeon).", "r²SCAN+rVV10 potentials and edges of a bulk crystal in our DFT code, 2 runs (2 to 20 atoms): 13 to 14 s each on 16 vCPUs (AMD EPYC, Intel Xeon).", "HSE06 band edges of a bulk crystal in our DFT code, 2 runs (2 to 20 atoms): 12 to 19 s each on 16 vCPUs (AMD EPYC, Intel Xeon).", "r²SCAN+rVV10 relaxation of a slab in our DFT code, 3 runs (88 to 208 atoms): 85 to 369 s each on 16 vCPUs (Intel Xeon).", "r²SCAN+rVV10 single point of a slab in our DFT code, 3 runs (88 to 208 atoms): 94 to 232 s each on 16 vCPUs (AMD EPYC, Intel Xeon)."]}